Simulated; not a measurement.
{"material": "P6₃mc AlN(10-10) on P6₃mc ZnO(10-10)", "family": "junctions of semiconductors and insulators", "design": {"substrate": "ZnO", "film": "AlN", "fit": 1}, "method": "One abrupt interface between two stoichiometric slabs in vacuum, at 0 K, with the film strained to the substrate. Indices are on the axes of each space group's standard setting. Each crystal was relaxed beforehand in r²SCAN+rVV10 in VASP. The learned potential PET-MAD ranked its faces and endings, and with D3 chose the arrangement, and but for magnetic metals and some other magnets set the film's thinning and inner displacements and each slab's far face, which DFT holds as they are. r²SCAN+rVV10 in our DFT code (PAW, 480 eV, dipole correction) relaxed up to 6 Å on each side of the interface, and the same atoms of each slab alone, for up to three pairs of endings. The values are those of the pair with the highest work of separation less the cost of its two cuts, which is the potential's less what the bare slabs gain in DFT. Band edges are those of the unstrained bulk crystals in HSE06, plus any spin–orbit shift from r²SCAN in VASP, lined up by the atoms' potentials in each slab's middle, and followed to the interface along any field there.", "check_against_measurements": {"summary": "The valence offsets were compared with published measurements on 103 pairs, whatever face was measured, and the conduction offsets on 40, many of them derived from measured gaps. They were 0.91 and 0.93 eV off (root mean square). Half of the valence offsets were within 0.38 eV, but 19 missed by over 1 eV, and the worst by 3.9 eV. Sorted afterwards, those with a face that is said to be made neutral by a partly filled plane, or with a warning of a field, did no better than predicting no change, and those with a gap of over 6 eV were about 1.2 eV off. The work and the dipole are unchecked. About a fifth of the library was added after this comparison: most of its magnets, ordered alloys and semimetals, every crystal of over 24 atoms, and those with Pr, Nd or a noble gas.", "properties": {"valence offset": {"bar": "missed, with a mean error in a change of 0.92 eV, against a bar of 0.35 and 1.76 for predicting no change", "least_change_taken_as_resolved": "0.95 eV"}, "conduction offset": {"bar": "missed, with a mean error in a change of 0.70 eV, against a bar of 0.35 and 1.42 for predicting no change", "least_change_taken_as_resolved": "0.95 eV"}}}, "warnings": ["Nothing tests how far the two crystals would react in time, or whether this interface could be grown. Other faces, endings or oxygen contents can give very different values."], "substrate": {"formula": "ZnO", "space_group": "P6_3mc", "lattice_lengths_A": [3.232, 3.232, 5.202], "face": "(10-10)", "cells_in_the_ending": 1, "outer_planes_before_relaxing": "ZnO, ZnO at 0.9 Å, ZnO at 2.8 Å", "on_the_relaxed_bare_face": "each element's outermost atom lies at a depth of 0.0 Å for O and 0.3 Å for Zn", "hse06_gap_eV": 2.52, "r2scan_rvv10_gap_without_spin_orbit_coupling_eV": 1.19, "spin_orbit_coupling_included": true, "bare_ionisation_energy_eV": 7.08, "bare_electron_affinity_eV": 4.55}, "film": {"formula": "AlN", "space_group": "P6_3mc", "lattice_lengths_A": [3.102, 3.102, 4.972], "face": "(10-10)", "cells_in_the_ending": 1, "outer_planes_before_relaxing": "AlN, AlN at 0.9 Å, AlN at 2.7 Å", "on_the_relaxed_bare_face": "each element's outermost atom lies at a depth of 0.0 Å for N and 0.1 Å for Al", "note": "The lattice lengths are the unstrained crystal's, and the bare levels the strained film's.", "hse06_gap_eV": 5.64, "r2scan_rvv10_gap_without_spin_orbit_coupling_eV": 4.88, "spin_orbit_coupling_included": false, "bare_ionisation_energy_eV": 6.97, "bare_electron_affinity_eV": 1.33}, "fit": "1 cell of AlN(10-10) on 1 of ZnO(10-10), with [1-210] along [1-210], in 16.8 Å² and 60 atoms; the film is strained by +4.6% and +4.2% in the plane and −2.2% along its normal", "values": {"valence_offset_eV": 0.13, "conduction_offset_eV": 3.25, "work_of_separation_J_per_m2": 3.75, "shortest_distance_across_A": 1.83, "interface_dipole_eV": 0.03, "alignment": "between types I and II, as the two valence edges are nearly level"}, "standard_errors": {}, "definitions": {"valence_offset_eV": "The film's valence edge less the substrate's.", "conduction_offset_eV": "The film's conduction edge less the substrate's.", "work_of_separation_J_per_m2": "The energy to part the interface into two relaxed slabs, with the film still strained.", "shortest_distance_across_A": "The shortest distance between an atom of the substrate and one of the film.", "interface_dipole_eV": "How far joining raises the film's levels against the substrate's, from where a common vacuum level puts them."}, "search": ["the learned potential PET-MAD, with D3's dispersion, relaxed 32 placings, and has a work of separation of 3.83 J/m² for this one", "ZnO ends, before relaxing and in one cell of its face, in ZnO, ZnO at 0.9 Å, ZnO at 2.8 Å", "AlN ends, before relaxing and in one cell of its face, in AlN, AlN at 0.9 Å, AlN at 2.7 Å"], "other_endings": [], "bonding": "shortest distance across 1.83 Å (Al–O, the film's atom first); contacts within 1.17 times their covalent radii and 0.7 Å of both atoms' shortest: Al–O 5.9 per nm² at 1.83 Å, N–Zn 5.9 per nm² at 1.96 Å", "structure": {"cell_A": [[3.232, 0.0, 0.0], [0.0, 5.202, 0.0], [0.0, 0.0, 51.84]], "symbols": "Zn O Zn O Zn O Zn O Zn O Zn O Zn O Zn O Zn O Zn O Zn O Zn O Zn O Zn O Zn O Zn O Al N Al N Al N Al N Al N Al N Al N Al N Al N Al N Al N Al N Al N Al N", "substrate_atoms": 32, "positions_from_the_learned_potential_A": [[1.61, 5.03, 6.88], [1.61, 3.22, 6.56], [3.23, 2.61, 7.36], [3.23, 0.64, 7.48], [3.23, 5.19, 9.39], [3.23, 3.23, 9.31], [1.62, 2.62, 10.23], [1.61, 0.64, 10.26], [1.62, 0.0, 12.12], [1.62, 3.23, 12.12], [3.23, 2.6, 13.05], [3.23, 0.63, 13.05], [3.23, 0.0, 14.92], [3.23, 3.23, 14.92], [1.62, 2.6, 15.85], [1.62, 0.63, 15.85], [1.62, 0.0, 17.72], [1.62, 3.23, 17.72], [3.23, 2.6, 18.65], [3.23, 0.63, 18.65], [3.23, 0.0, 20.51], [3.23, 3.23, 20.51], [1.62, 2.6, 21.45], [1.62, 0.63, 21.45], [1.62, 0.0, 23.31], [1.62, 3.23, 23.31], [0.0, 2.61, 24.22], [0.0, 0.63, 24.26], [0.0, 0.01, 26.1], [0.0, 3.23, 26.07], [1.62, 2.69, 27.08], [1.62, 0.63, 27.1], [0.01, 2.63, 45.15], [0.0, 0.86, 45.28], [1.62, 0.2, 44.63], [1.62, 3.43, 44.62], [1.62, 2.74, 42.75], [1.62, 0.8, 42.76], [0.01, 0.17, 41.95], [0.01, 3.4, 41.97], [0.0, 2.75, 40.17], [0.01, 0.79, 40.15], [1.62, 0.15, 39.31], [1.62, 3.39, 39.33], [1.62, 2.75, 37.54], [1.62, 0.79, 37.53], [0.01, 0.15, 36.69], [0.01, 3.39, 36.71], [0.0, 2.75, 34.92], [0.01, 0.79, 34.9], [1.62, 0.15, 34.06], [1.62, 3.39, 34.08], [1.62, 2.75, 32.29], [1.62, 0.79, 32.27], [0.01, 0.14, 31.44], [0.0, 3.39, 31.47], [0.0, 2.74, 29.68], [0.0, 0.78, 29.63], [1.62, 0.1, 28.85], [1.62, 3.4, 28.91]], "relaxed_positions_A": [[1.61, 5.03, 6.88], [1.61, 3.22, 6.56], [3.23, 2.61, 7.36], [3.23, 0.64, 7.48], [3.23, 5.19, 9.39], [3.23, 3.23, 9.31], [1.62, 2.62, 10.23], [1.61, 0.64, 10.26], [1.62, 0.0, 12.12], [1.62, 3.23, 12.12], [3.23, 2.6, 13.05], [3.23, 0.63, 13.05], [3.23, 0.0, 14.92], [3.23, 3.23, 14.92], [1.62, 2.6, 15.85], [1.62, 0.63, 15.85], [1.62, 0.0, 17.72], [1.62, 3.23, 17.72], [3.23, 2.6, 18.65], [3.23, 0.63, 18.65], [3.23, 0.0, 20.51], [3.23, 3.23, 20.51], [1.62, 2.6, 21.45], [1.62, 0.63, 21.45], [1.62, 0.0, 23.31], [1.62, 3.23, 23.3], [0.0, 2.6, 24.23], [0.0, 0.63, 24.25], [0.0, 0.01, 26.11], [0.0, 3.23, 26.07], [1.62, 2.69, 27.08], [1.62, 0.64, 27.1], [0.0, 2.63, 45.15], [0.0, 0.86, 45.29], [1.62, 0.2, 44.64], [1.62, 3.43, 44.63], [1.62, 2.74, 42.76], [1.62, 0.8, 42.76], [0.0, 0.17, 41.95], [0.0, 3.4, 41.98], [0.0, 2.75, 40.18], [0.01, 0.79, 40.16], [1.62, 0.15, 39.32], [1.62, 3.39, 39.34], [1.62, 2.75, 37.55], [1.62, 0.79, 37.53], [0.01, 0.15, 36.69], [0.0, 3.39, 36.71], [0.0, 2.75, 34.92], [0.01, 0.79, 34.9], [1.62, 0.15, 34.07], [1.62, 3.39, 34.08], [1.62, 2.75, 32.3], [1.62, 0.79, 32.27], [0.0, 0.14, 31.44], [0.0, 3.39, 31.48], [0.0, 2.75, 29.68], [0.0, 0.79, 29.63], [1.62, 0.11, 28.84], [1.62, 3.41, 28.91]], "largest_force_eV_per_A": 0.045}, "run_times": ["structure search with the learned potential PET-MAD and D3 (60 atoms): 121 s on 16 vCPUs (AMD EPYC).", "r²SCAN+rVV10 potentials and edges of a bulk crystal in our DFT code, 2 runs (4 atoms): 4 s each on 16 vCPUs (AMD EPYC).", "HSE06 band edges of a bulk crystal in our DFT code, 2 runs (4 atoms): 8 to 13 s each on 16 vCPUs (Intel Xeon).", "r²SCAN+rVV10 relaxation of a slab in our DFT code, 3 runs (28 to 60 atoms): 23 to 61 s each on 16 vCPUs (AMD EPYC, Intel Xeon).", "r²SCAN+rVV10 single point of a slab in our DFT code, 3 runs (28 to 60 atoms): 9 to 43 s each on 16 vCPUs (AMD EPYC, Intel Xeon)."]}